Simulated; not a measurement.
{"material": "C2/m As₂Te₃(001) on Fm-3m MnSe(100)", "family": "junctions of semiconductors and insulators", "design": {"substrate": "MnSe", "film": "As2Te3", "fit": 1}, "method": "One abrupt interface between two stoichiometric slabs in vacuum, at 0 K, with the film strained to the substrate. Indices are on the axes of each space group's standard setting. Each crystal was relaxed beforehand in r²SCAN+rVV10 in VASP. The learned potential PET-MAD ranked its faces and endings, and with D3 chose the arrangement, and but for magnetic metals and some other magnets set the film's thinning and inner displacements and each slab's far face, which DFT holds as they are. r²SCAN+rVV10 in our DFT code (PAW, 480 eV, dipole correction) relaxed up to 6 Å on each side of the interface, and the same atoms of each slab alone, for up to three pairs of endings. The values are those of the pair with the highest work of separation less the cost of its two cuts, which is the potential's less what the bare slabs gain in DFT. Band edges are those of the unstrained bulk crystals in HSE06, plus any spin–orbit shift from r²SCAN in VASP, lined up by the atoms' potentials in each slab's middle, and followed to the interface along any field there.", "check_against_measurements": {"summary": "The valence offsets were compared with published measurements on 103 pairs, whatever face was measured, and the conduction offsets on 40, many of them derived from measured gaps. They were 0.91 and 0.93 eV off (root mean square). Half of the valence offsets were within 0.38 eV, but 19 missed by over 1 eV, and the worst by 3.9 eV. Sorted afterwards, those with a face that is said to be made neutral by a partly filled plane, or with a warning of a field, did no better than predicting no change, and those with a gap of over 6 eV were about 1.2 eV off. The work and the dipole are unchecked. About a fifth of the library was added after this comparison: most of its magnets, ordered alloys and semimetals, every crystal of over 24 atoms, and those with Pr, Nd or a noble gas.", "properties": {"valence offset": {"bar": "missed, with a mean error in a change of 0.92 eV, against a bar of 0.35 and 1.76 for predicting no change", "least_change_taken_as_resolved": "0.95 eV"}, "conduction offset": {"bar": "missed, with a mean error in a change of 0.70 eV, against a bar of 0.35 and 1.42 for predicting no change", "least_change_taken_as_resolved": "0.95 eV"}}}, "known_limit": "Our DFT code often warns that a k-mesh, which is shifted off Γ, lacks the crystal's symmetry. For 107 bulk crystals with that warning, the HSE06 gaps were within 0.1 eV of VASP's. Its effect on the slabs is untested.", "warnings": ["Spin–orbit coupling may close or invert As₂Te₃'s gap, which these edges don't allow for, so they may be out by a few tenths of an eV.", "HSE06 can miss a magnet's gap by over 1 eV. It makes those of iron(III)'s and chromium(III)'s oxides too wide, and those of manganese(II)'s compounds too narrow.", "Nothing tests how far the two crystals would react in time, or whether this interface could be grown. Other faces, endings or oxygen contents can give very different values."], "substrate": {"formula": "MnSe", "space_group": "Fm-3m", "lattice_lengths_A": [5.398, 5.398, 5.398], "face": "(100)", "cells_in_the_ending": 1, "outer_planes_before_relaxing": "Mn₂Se₂, Mn₂Se₂ at 2.7 Å", "on_the_relaxed_bare_face": "each element's outermost atom lies at a depth of 0.0 Å for Se and 0.3 Å for Mn", "space_group_note": "The group is that without the spins. The cell was relaxed in a magnetic order of lower symmetry.", "hse06_gap_eV": 2.2, "r2scan_rvv10_gap_without_spin_orbit_coupling_eV": 1.45, "spin_orbit_coupling_included": true, "bare_ionisation_energy_eV": 4.96, "bare_electron_affinity_eV": 2.76}, "film": {"formula": "As2Te3", "space_group": "C2/m", "lattice_lengths_A": [14.653, 4.022, 10.022], "face": "(001)", "cells_in_the_ending": 1, "outer_planes_before_relaxing": "As, Te at 1.0 Å, Te at 1.5 Å, As at 3.0 Å", "on_the_relaxed_bare_face": "each element's outermost atom lies at a depth of 0.0 Å for As and 0.8 Å for Te", "note": "The lattice lengths are the unstrained crystal's, and the bare levels the strained film's.", "hse06_gap_eV": 0.67, "r2scan_rvv10_gap_without_spin_orbit_coupling_eV": 0.57, "spin_orbit_coupling_included": true, "bare_ionisation_energy_eV": 4.83, "bare_electron_affinity_eV": 4.16}, "fit": "4 cells of As₂Te₃(001) on 4 of MnSe(100), with [110] along [011], in 116.6 Å² and 264 atoms; the film is strained by +1.3% and −2.4% in the plane and +1.3% along its normal", "values": {"valence_offset_eV": -0.04, "conduction_offset_eV": -1.57, "work_of_separation_J_per_m2": 0.44, "shortest_distance_across_A": 2.8, "interface_dipole_eV": -0.17, "alignment": "between types I and II, as the two valence edges are nearly level"}, "standard_errors": {}, "definitions": {"valence_offset_eV": "The film's valence edge less the substrate's.", "conduction_offset_eV": "The film's conduction edge less the substrate's.", "work_of_separation_J_per_m2": "The energy to part the interface into two relaxed slabs, with the film still strained.", "shortest_distance_across_A": "The shortest distance between an atom of the substrate and one of the film.", "interface_dipole_eV": "How far joining raises the film's levels against the substrate's, from where a common vacuum level puts them."}, "search": ["the learned potential PET-MAD, with D3's dispersion, relaxed 32 placings, and has a work of separation of 0.41 J/m² for this one", "MnSe ends, before relaxing and in one cell of its face, in Mn₂Se₂, Mn₂Se₂ at 2.7 Å", "As₂Te₃ ends, before relaxing and in one cell of its face, in As, Te at 1.0 Å, Te at 1.5 Å, As at 3.0 Å", "the potential has no spin, and was given Mg in place of Mn"], "other_endings": [], "bonding": "shortest distance across 2.80 Å (As–Mn, the film's atom first); contacts within 1.17 times their covalent radii and 0.7 Å of both atoms' shortest: As–Mn 2.6 per nm² at 2.80–2.95 Å", "magnetism": ["bulk MnSe is antiferromagnetic, with 4.4 µB on Mn, which came lowest from 3 collinear starts in VASP's r²SCAN before it was relaxed, by 59 meV for each magnetic atom; longer and non-collinear orders weren't tried, and the real crystal's may differ", "in our DFT code's spheres, which differ from VASP's, its magnetic atoms nearest the interface have 4.3 to 4.4 µB on Mn, against 4.3 µB on Mn at the bare face; inside the slab they have 4.3 to 4.4 µB on Mn", "MnSe's cells are counted as magnetic ones, and its slab's moments needn't cancel", "MnSe's spin–orbit shifts are for one arbitrary direction of its spins", "with spins started as in the bulk, the joined cell has 0.0 µB, and its parts 0.0"], "moments_of_the_structures_atoms_bohr_magnetons": [4.36, 0.02, -4.36, -0.02, 4.38, -0.01, -4.38, 0.01, 4.36, 0.0, -4.36, -0.0, 4.35, -0.0, -4.35, 0.0, 4.35, -0.0, -4.35, 0.0, 4.35, 0.0, -4.35, -0.0, 4.35, -0.0, -4.34, 0.0, 4.36, 0.01, -4.36, -0.01, 4.36, -0.02, -4.3, 0.01, 4.36, 0.02, -4.36, -0.02, 4.38, -0.01, -4.38, 0.01, 4.36, 0.0, -4.36, -0.0, 4.35, -0.0, -4.35, 0.0, 4.35, -0.0, -4.35, 0.0, 4.35, 0.0, -4.35, -0.0, 4.36, -0.0, -4.35, 0.0, 4.36, 0.01, -4.35, -0.0, 4.33, -0.01, -4.33, 0.01, 4.36, 0.02, -4.36, -0.02, 4.38, -0.01, -4.38, 0.01, 4.36, 0.0, -4.36, -0.0, 4.35, -0.0, -4.35, 0.0, 4.35, -0.0, -4.35, 0.0, 4.35, 0.0, -4.35, -0.0, 4.36, -0.0, -4.36, 0.0, 4.37, 0.01, -4.36, -0.01, 4.31, -0.01, -4.33, 0.01, 4.36, 0.02, -4.36, -0.02, 4.38, -0.01, -4.38, 0.01, 4.36, 0.0, -4.36, -0.0, 4.35, -0.0, -4.35, 0.0, 4.35, 0.0, -4.35, -0.0, 4.35, 0.0, -4.35, -0.0, 4.35, -0.0, -4.36, 0.0, 4.36, 0.01, -4.35, -0.01, 4.31, -0.01, -4.37, 0.01, -0.0, 0.0, -0.0, -0.0, -0.0, -0.0, -0.0, 0.0, 0.0, 0.0, -0.0, 0.0, -0.0, -0.0, 0.0, -0.0, 0.0, -0.0, 0.0, -0.0, -0.0, -0.0, 0.0, -0.0, -0.0, -0.0, 0.0, -0.01, 0.01, -0.01, -0.0, 0.0, 0.0, 0.0, 0.0, -0.0, 0.0, 0.0, 0.0, -0.0, 0.0, -0.0, 0.0, 0.0, -0.0, 0.0, -0.0, 0.0, -0.0, -0.0, 0.0, 0.0, -0.0, 0.0, 0.0, -0.0, -0.0, 0.0, -0.01, 0.0, 0.0, -0.0, -0.0, -0.0, -0.0, -0.0, -0.0, -0.0, 0.0, 0.0, -0.0, 0.0, 0.0, -0.0, 0.0, -0.0, 0.0, -0.0, 0.0, 0.0, -0.0, -0.0, 0.0, -0.0, -0.0, 0.0, -0.0, 0.02, 0.0, -0.01, 0.0, 0.0, 0.0, 0.0, 0.0, 0.0, 0.0, -0.0, -0.0, 0.0, 0.0, 0.0, 0.0, -0.0, 0.0, 0.0, -0.0, 0.0, 0.0, -0.0, 0.0, 0.0, -0.0, 0.0, 0.0, -0.0, -0.0, -0.0, -0.01, 0.01], "structure": {"cell_A": [[-7.639, 0.0, 0.0], [-3.82, -15.26, 0.0], [0.0, 0.0, 67.2]], "symbols": "Mn Se Mn Se Mn Se Mn Se Mn Se Mn Se Mn Se Mn Se Mn Se Mn Se Mn Se Mn Se Mn Se Mn Se Mn Se Mn Se Mn Se Mn Se Mn Se Mn Se Mn Se Mn Se Mn Se Mn Se Mn Se Mn Se Mn Se Mn Se Mn Se Mn Se Mn Se Mn Se Mn Se Mn Se Mn Se Mn Se Mn Se Mn Se Mn Se Mn Se Mn Se Mn Se Mn Se Mn Se Mn Se Mn Se Mn Se Mn Se Mn Se Mn Se Mn Se Mn Se Mn Se Mn Se Mn Se Mn Se Mn Se Mn Se Mn Se Mn Se Mn Se Mn Se Mn Se Mn Se Mn Se Mn Se Mn Se Mn Se Mn Se Mn Se Mn Se Mn Se As Te Te As Te Te As Te Te As As Te Te As Te Te As Te Te As As Te Te As Te Te As Te Te As As Te Te As Te Te As Te Te As As Te Te As Te Te As Te Te As As Te Te As Te Te As Te Te As As Te Te As Te Te As Te Te As As Te Te As Te Te As Te Te As As Te Te As Te Te As Te Te As As Te Te As Te Te As Te Te As As Te Te As Te Te As Te Te As As Te Te As Te Te As Te Te As", "substrate_atoms": 144, "positions_from_the_learned_potential_A": [[-7.64, -0.02, 7.12], [-5.73, -5.75, 6.9], [-7.64, -3.84, 7.12], [-5.73, -1.94, 6.9], [-5.73, -5.75, 9.65], [-7.64, -3.84, 9.76], [-5.73, -1.93, 9.65], [-7.64, -0.03, 9.76], [-7.64, -3.84, 12.46], [-5.73, -1.94, 12.46], [-7.64, -0.03, 12.46], [-5.73, -5.75, 12.46], [-5.73, -1.93, 15.16], [-7.64, -0.02, 15.16], [-5.73, -5.75, 15.16], [-7.64, -3.84, 15.16], [-7.64, -0.02, 17.86], [-5.73, -5.74, 17.86], [-7.64, -3.83, 17.86], [-5.73, -1.93, 17.86], [-5.73, -5.74, 20.56], [-7.64, -3.83, 20.56], [-5.73, -1.92, 20.56], [-7.64, -0.01, 20.56], [-7.64, -3.82, 23.26], [-5.73, -1.92, 23.26], [-7.64, -0.01, 23.26], [-5.73, -5.73, 23.26], [-5.74, -1.92, 26.04], [-0.01, -0.01, 25.96], [-5.73, -5.74, 26.07], [-7.66, -3.83, 25.97], [-7.61, -7.63, 28.69], [-5.75, -5.73, 28.84], [-3.87, -3.82, 28.62], [-5.81, -1.93, 28.77], [-3.82, -0.02, 7.12], [-1.91, -5.75, 6.9], [-3.82, -3.84, 7.12], [-1.91, -1.94, 6.9], [-1.91, -5.75, 9.65], [-3.82, -3.84, 9.76], [-1.91, -1.93, 9.65], [-3.82, -0.03, 9.76], [-3.82, -3.84, 12.46], [-1.91, -1.94, 12.46], [-3.82, -0.03, 12.46], [-1.91, -5.75, 12.46], [-1.91, -1.93, 15.16], [-3.82, -0.02, 15.16], [-1.91, -5.75, 15.16], [-3.82, -3.84, 15.16], [-3.82, -0.02, 17.86], [-1.91, -5.74, 17.86], [-3.82, -3.83, 17.86], [-1.91, -1.93, 17.86], [-1.91, -5.74, 20.56], [-3.82, -3.83, 20.56], [-1.91, -1.92, 20.56], [-3.82, -0.01, 20.56], [-3.82, -3.82, 23.26], [-1.91, -1.92, 23.26], [-3.82, -0.01, 23.26], [-1.91, -5.73, 23.26], [-1.92, -1.92, 26.04], [-3.82, -0.01, 25.97], [-1.92, -5.74, 26.04], [-3.83, -3.83, 25.98], [-3.82, -7.63, 28.65], [-1.91, -5.71, 28.8], [-7.66, -3.82, 28.61], [-1.94, -1.9, 28.81], [-7.64, -7.65, 7.12], [-5.73, -13.38, 6.9], [-7.64, -11.47, 7.12], [-5.73, -9.57, 6.9], [-5.73, -13.38, 9.65], [-7.64, -11.47, 9.76], [-5.73, -9.56, 9.65], [-7.64, -7.66, 9.76], [-7.64, -11.47, 12.46], [-5.73, -9.56, 12.46], [-7.64, -7.66, 12.46], [-5.73, -13.38, 12.46], [-5.73, -9.56, 15.16], [-7.64, -7.65, 15.16], [-5.73, -13.38, 15.16], [-7.64, -11.47, 15.16], [-7.64, -7.65, 17.86], [-5.73, -13.37, 17.86], [-7.64, -11.46, 17.86], [-5.73, -9.56, 17.86], [-5.73, -13.37, 20.56], [-7.64, -11.46, 20.56], [-5.73, -9.55, 20.56], [-7.64, -7.64, 20.56], [-7.64, -11.45, 23.26], [-5.73, -9.55, 23.26], [-7.64, -7.64, 23.26], [-5.73, -13.36, 23.26], [-5.72, -9.53, 26.08], [-7.63, -7.64, 26.01], [-5.72, -13.35, 26.06], [-7.62, -11.45, 26.0], [-3.84, -0.02, 28.6], [-5.69, -13.37, 28.83], [-3.79, -11.45, 28.61], [-5.67, -9.54, 28.85], [-3.82, -7.65, 7.12], [-9.55, -13.38, 6.9], [-3.82, -11.47, 7.12], [-9.55, -9.57, 6.9], [-9.55, -13.38, 9.65], [-3.82, -11.47, 9.76], [-9.55, -9.56, 9.65], [-3.82, -7.66, 9.76], [-3.82, -11.47, 12.46], [-9.55, -9.56, 12.46], [-3.82, -7.66, 12.46], [-9.55, -13.38, 12.46], [-9.55, -9.56, 15.16], [-3.82, -7.65, 15.16], [-9.55, -13.38, 15.16], [-3.82, -11.47, 15.16], [-3.82, -7.65, 17.86], [-9.55, -13.37, 17.86], [-3.82, -11.46, 17.86], [-9.55, -9.56, 17.86], [-9.55, -13.37, 20.56], [-3.82, -11.46, 20.56], [-9.55, -9.55, 20.56], [-3.82, -7.64, 20.56], [-3.82, -11.45, 23.26], [-9.55, -9.55, 23.26], [-3.82, -7.64, 23.26], [-9.55, -13.36, 23.26], [-9.53, -9.54, 26.03], [-3.81, -7.64, 25.99], [-9.53, -13.35, 26.01], [-3.81, -11.45, 25.97], [-0.01, -0.01, 28.57], [-9.52, -13.38, 28.74], [-7.56, -11.45, 28.68], [-9.49, -9.56, 28.8], [-3.89, -8.07, 60.3], [-7.22, -4.86, 59.42], [-3.31, -5.9, 58.85], [-5.96, -6.59, 57.44], [-8.37, -7.21, 56.35], [-5.45, -4.42, 55.65], [-7.87, -5.05, 54.56], [-2.84, -5.78, 53.1], [-6.57, -6.76, 52.6], [-8.93, -7.41, 51.59], [-5.64, -4.44, 50.26], [-8.01, -5.07, 49.26], [-4.08, -6.06, 48.76], [-6.7, -6.8, 47.29], [-9.15, -7.44, 46.22], [-6.22, -4.61, 45.51], [-8.66, -5.26, 44.43], [-3.63, -5.99, 42.98], [-7.36, -6.98, 42.48], [-2.09, -7.62, 41.46], [-6.44, -4.66, 40.13], [-8.8, -5.28, 39.13], [-4.87, -6.27, 38.63], [-7.49, -7.01, 37.16], [-2.26, -7.66, 36.04], [-6.97, -4.83, 35.39], [-1.73, -5.43, 34.26], [-4.45, -6.03, 32.88], [-8.22, -7.27, 32.17], [-3.04, -7.8, 31.46], [-10.58, -11.89, 60.3], [-6.27, -8.68, 59.42], [-9.99, -9.71, 58.85], [-5.0, -10.4, 57.44], [-7.42, -11.02, 56.35], [-4.5, -8.24, 55.65], [-6.92, -8.87, 54.56], [-9.53, -9.6, 53.1], [-5.62, -10.58, 52.6], [-7.98, -11.22, 51.59], [-4.69, -8.26, 50.26], [-7.05, -8.89, 49.26], [-3.13, -9.88, 48.76], [-5.74, -10.61, 47.29], [-8.19, -11.25, 46.22], [-5.26, -8.42, 45.51], [-7.71, -9.08, 44.43], [-2.68, -9.81, 42.98], [-6.41, -10.79, 42.48], [-8.77, -11.43, 41.46], [-5.48, -8.47, 40.13], [-7.84, -9.1, 39.13], [-3.92, -10.09, 38.63], [-6.53, -10.83, 37.16], [-8.96, -11.45, 36.07], [-6.1, -8.63, 35.35], [-8.53, -9.27, 34.24], [-3.65, -9.9, 33.0], [-7.4, -11.1, 32.08], [-9.88, -11.64, 31.49], [-5.8, -0.44, 60.3], [-5.31, -12.49, 59.42], [-9.04, -13.53, 58.85], [-4.05, -14.22, 57.44], [-6.46, -14.84, 56.35], [-3.54, -12.05, 55.65], [-5.96, -12.68, 54.56], [-8.57, -13.41, 53.1], [-4.66, -14.4, 52.6], [-7.02, -15.04, 51.59], [-3.73, -12.07, 50.26], [-6.1, -12.7, 49.26], [-9.81, -13.69, 48.76], [-4.79, -14.43, 47.29], [-7.24, -15.07, 46.22], [-4.31, -12.24, 45.51], [-6.75, -12.89, 44.43], [-9.36, -13.62, 42.98], [-5.45, -14.61, 42.48], [-7.82, -15.25, 41.46], [-4.53, -12.29, 40.13], [-6.89, -12.91, 39.13], [-10.6, -13.9, 38.63], [-5.58, -14.64, 37.16], [-4.15, -0.01, 36.05], [-5.07, -12.44, 35.36], [-7.49, -13.08, 34.26], [-10.13, -13.89, 32.94], [-6.08, -14.79, 32.42], [-4.63, -0.11, 31.49], [-4.85, -4.26, 60.3], [-0.54, -1.05, 59.42], [-4.26, -2.08, 58.85], [-6.91, -2.77, 57.44], [-1.69, -3.39, 56.35], [-6.41, -0.61, 55.65], [-1.19, -1.24, 54.56], [-3.8, -1.97, 53.1], [-7.53, -2.95, 52.6], [-2.25, -3.59, 51.59], [-6.6, -0.63, 50.26], [-1.32, -1.26, 49.26], [-5.04, -2.25, 48.76], [-7.65, -2.98, 47.29], [-2.46, -3.62, 46.22], [-7.17, -0.79, 45.51], [-1.98, -1.45, 44.43], [-4.59, -2.18, 42.98], [-8.32, -3.16, 42.48], [-3.04, -3.8, 41.46], [-7.39, -0.84, 40.13], [-2.11, -1.47, 39.13], [-5.83, -2.46, 38.63], [-0.8, -3.2, 37.16], [-3.19, -3.85, 36.06], [-7.88, -1.04, 35.44], [-2.62, -1.61, 34.28], [-5.24, -2.31, 32.84], [-1.29, -3.37, 32.35], [-3.68, -3.93, 31.45]], "relaxed_positions_A": [[-7.64, -0.02, 7.12], [-5.73, -5.75, 6.9], [-7.64, -3.84, 7.12], [-5.73, -1.94, 6.9], [-5.73, -5.75, 9.65], [-7.64, -3.84, 9.76], [-5.73, -1.93, 9.65], [-7.64, -0.03, 9.76], [-7.64, -3.84, 12.46], [-5.73, -1.94, 12.46], [-7.64, -0.03, 12.46], [-5.73, -5.75, 12.46], [-5.73, -1.93, 15.16], [-7.64, -0.02, 15.16], [-5.73, -5.75, 15.16], [-7.64, -3.84, 15.16], [-7.64, -0.02, 17.86], [-5.73, -5.74, 17.86], [-7.64, -3.83, 17.86], [-5.73, -1.93, 17.86], [-5.73, -5.74, 20.56], [-7.64, -3.83, 20.56], [-5.73, -1.92, 20.56], [-7.64, -0.01, 20.56], [-7.64, -3.82, 23.26], [-5.73, -1.92, 23.26], [-7.64, -0.01, 23.26], [-5.73, -5.73, 23.26], [-5.74, -1.95, 26.04], [-0.01, -0.02, 25.93], [-5.73, -5.77, 26.09], [-7.66, -3.85, 25.96], [-7.61, -7.61, 28.67], [-5.75, -5.73, 28.8], [-3.86, -3.79, 28.6], [-5.83, -1.93, 28.73], [-3.82, -0.02, 7.12], [-1.91, -5.75, 6.9], [-3.82, -3.84, 7.12], [-1.91, -1.94, 6.9], [-1.91, -5.75, 9.65], [-3.82, -3.84, 9.76], [-1.91, -1.93, 9.65], [-3.82, -0.03, 9.76], [-3.82, -3.84, 12.46], [-1.91, -1.94, 12.46], [-3.82, -0.03, 12.46], [-1.91, -5.75, 12.46], [-1.91, -1.93, 15.16], [-3.82, -0.02, 15.16], [-1.91, -5.75, 15.16], [-3.82, -3.84, 15.16], [-3.82, -0.02, 17.86], [-1.91, -5.74, 17.86], [-3.82, -3.83, 17.86], [-1.91, -1.93, 17.86], [-1.91, -5.74, 20.56], [-3.82, -3.83, 20.56], [-1.91, -1.92, 20.56], [-3.82, -0.01, 20.56], [-3.82, -3.82, 23.26], [-1.91, -1.92, 23.26], [-3.82, -0.01, 23.26], [-1.91, -5.73, 23.26], [-1.93, -1.95, 26.06], [-3.82, -0.03, 25.96], [-1.92, -5.76, 26.05], [-3.84, -3.85, 25.97], [-3.81, -7.6, 28.63], [-1.91, -5.7, 28.75], [-7.67, -3.81, 28.57], [-1.96, -1.88, 28.76], [-7.64, -7.65, 7.12], [-5.73, -13.38, 6.9], [-7.64, -11.47, 7.12], [-5.73, -9.57, 6.9], [-5.73, -13.38, 9.65], [-7.64, -11.47, 9.76], [-5.73, -9.56, 9.65], [-7.64, -7.66, 9.76], [-7.64, -11.47, 12.46], [-5.73, -9.56, 12.46], [-7.64, -7.66, 12.46], [-5.73, -13.38, 12.46], [-5.73, -9.56, 15.16], [-7.64, -7.65, 15.16], [-5.73, -13.38, 15.16], [-7.64, -11.47, 15.16], [-7.64, -7.65, 17.86], [-5.73, -13.37, 17.86], [-7.64, -11.46, 17.86], [-5.73, -9.56, 17.86], [-5.73, -13.37, 20.56], [-7.64, -11.46, 20.56], [-5.73, -9.55, 20.56], [-7.64, -7.64, 20.56], [-7.64, -11.45, 23.26], [-5.73, -9.55, 23.26], [-7.64, -7.64, 23.26], [-5.73, -13.36, 23.26], [-5.72, -9.56, 26.09], [-7.63, -7.66, 26.0], [-5.73, -13.38, 26.07], [-7.61, -11.46, 25.99], [-3.84, 0.0, 28.59], [-5.68, -13.35, 28.78], [-3.78, -11.43, 28.57], [-5.65, -9.53, 28.81], [-3.82, -7.65, 7.12], [-9.55, -13.38, 6.9], [-3.82, -11.47, 7.12], [-9.55, -9.57, 6.9], [-9.55, -13.38, 9.65], [-3.82, -11.47, 9.76], [-9.55, -9.56, 9.65], [-3.82, -7.66, 9.76], [-3.82, -11.47, 12.46], [-9.55, -9.56, 12.46], [-3.82, -7.66, 12.46], [-9.55, -13.38, 12.46], [-9.55, -9.56, 15.16], [-3.82, -7.65, 15.16], [-9.55, -13.38, 15.16], [-3.82, -11.47, 15.16], [-3.82, -7.65, 17.86], [-9.55, -13.37, 17.86], [-3.82, -11.46, 17.86], [-9.55, -9.56, 17.86], [-9.55, -13.37, 20.56], [-3.82, -11.46, 20.56], [-9.55, -9.55, 20.56], [-3.82, -7.64, 20.56], [-3.82, -11.45, 23.26], [-9.55, -9.55, 23.26], [-3.82, -7.64, 23.26], [-9.55, -13.36, 23.26], [-9.53, -9.57, 26.04], [-3.81, -7.65, 25.99], [-9.53, -13.37, 26.01], [-3.8, -11.46, 25.96], [-0.02, 0.02, 28.52], [-9.52, -13.38, 28.69], [-7.55, -11.42, 28.67], [-9.48, -9.56, 28.74], [-3.92, -8.1, 60.25], [-7.24, -4.88, 59.37], [-3.33, -5.92, 58.79], [-5.98, -6.61, 57.39], [-8.4, -7.23, 56.29], [-5.48, -4.44, 55.59], [-7.9, -5.07, 54.5], [-2.87, -5.8, 53.04], [-6.6, -6.79, 52.54], [-8.96, -7.43, 51.53], [-5.67, -4.47, 50.2], [-8.03, -5.09, 49.2], [-4.11, -6.08, 48.7], [-6.72, -6.82, 47.23], [-9.17, -7.46, 46.17], [-6.24, -4.63, 45.45], [-8.69, -5.29, 44.38], [-3.66, -6.01, 42.92], [-7.39, -7.0, 42.42], [-2.11, -7.64, 41.41], [-6.46, -4.68, 40.08], [-8.82, -5.3, 39.08], [-4.9, -6.29, 38.58], [-7.51, -7.03, 37.11], [-2.28, -7.65, 35.99], [-6.99, -4.85, 35.37], [-1.75, -5.42, 34.21], [-4.41, -6.04, 32.86], [-8.2, -7.24, 32.11], [-3.02, -7.8, 31.41], [-10.6, -11.91, 60.25], [-6.29, -8.7, 59.37], [-10.01, -9.73, 58.79], [-5.03, -10.42, 57.39], [-7.44, -11.05, 56.29], [-4.52, -8.26, 55.59], [-6.94, -8.89, 54.5], [-9.55, -9.62, 53.04], [-5.64, -10.6, 52.54], [-8.0, -11.24, 51.53], [-4.71, -8.28, 50.2], [-7.08, -8.91, 49.2], [-3.15, -9.9, 48.7], [-5.77, -10.64, 47.23], [-8.22, -11.27, 46.17], [-5.29, -8.45, 45.45], [-7.73, -9.1, 44.38], [-2.7, -9.83, 42.92], [-6.43, -10.81, 42.42], [-8.8, -11.45, 41.41], [-5.51, -8.49, 40.08], [-7.87, -9.12, 39.08], [-3.94, -10.11, 38.58], [-6.56, -10.85, 37.11], [-8.97, -11.45, 36.0], [-6.11, -8.65, 35.32], [-8.54, -9.26, 34.21], [-3.61, -9.89, 33.0], [-7.41, -11.1, 32.0], [-9.89, -11.64, 31.46], [-5.83, -0.47, 60.25], [-5.33, -12.51, 59.37], [-9.06, -13.55, 58.79], [-4.07, -14.24, 57.39], [-6.49, -14.86, 56.29], [-3.57, -12.07, 55.59], [-5.99, -12.7, 54.5], [-8.6, -13.43, 53.04], [-4.69, -14.42, 52.54], [-7.05, -15.06, 51.53], [-3.76, -12.1, 50.2], [-6.12, -12.72, 49.2], [-9.84, -13.71, 48.7], [-4.81, -14.45, 47.23], [-7.26, -15.09, 46.17], [-4.33, -12.26, 45.45], [-6.78, -12.92, 44.38], [-9.39, -13.64, 42.92], [-5.48, -14.63, 42.42], [-7.84, -15.27, 41.41], [-4.55, -12.31, 40.08], [-6.91, -12.93, 39.08], [-10.63, -13.92, 38.58], [-5.6, -14.66, 37.11], [-4.17, -0.0, 35.99], [-5.08, -12.46, 35.35], [-7.48, -13.09, 34.21], [-10.12, -13.88, 32.94], [-6.07, -14.78, 32.38], [-4.62, -0.09, 31.43], [-4.87, -4.28, 60.25], [-0.56, -1.07, 59.37], [-4.29, -2.1, 58.79], [-6.94, -2.79, 57.39], [-1.71, -3.42, 56.29], [-6.43, -0.63, 55.59], [-1.21, -1.26, 54.5], [-3.82, -1.99, 53.04], [-7.55, -2.97, 52.54], [-2.27, -3.61, 51.53], [-6.62, -0.65, 50.2], [-1.35, -1.28, 49.2], [-5.06, -2.27, 48.7], [-7.68, -3.01, 47.23], [-2.49, -3.64, 46.17], [-7.2, -0.82, 45.45], [-2.0, -1.47, 44.38], [-4.61, -2.2, 42.92], [-8.34, -3.18, 42.42], [-3.07, -3.82, 41.41], [-7.42, -0.86, 40.08], [-2.14, -1.49, 39.08], [-5.85, -2.48, 38.58], [-0.83, -3.22, 37.11], [-3.22, -3.85, 35.99], [-7.89, -1.04, 35.42], [-2.63, -1.6, 34.24], [-5.23, -2.3, 32.82], [-1.29, -3.36, 32.31], [-3.68, -3.93, 31.39]], "largest_force_eV_per_A": 0.067}, "run_times": ["structure search with the learned potential PET-MAD and D3 (264 atoms): 446 s on 16 vCPUs (Intel Xeon).", "r²SCAN+rVV10 potentials and edges of a bulk crystal in our DFT code, 2 runs (4 to 10 atoms): 6 to 10 s each on 16 vCPUs (AMD EPYC).", "HSE06 band edges of a bulk crystal in our DFT code, 2 runs (4 to 10 atoms): 18 to 19 s each on 16 vCPUs (AMD EPYC).", "r²SCAN+rVV10 relaxation of a slab in our DFT code (264 atoms): 3,898 s on 60 vCPUs (Intel Xeon).", "r²SCAN+rVV10 single point of a slab in our DFT code (264 atoms): 982 s on 60 vCPUs (Intel Xeon).", "r²SCAN+rVV10 relaxation of a slab in our DFT code, 2 runs (120 to 144 atoms): 391 to 940 s each on 16 vCPUs (Intel Xeon).", "r²SCAN+rVV10 single point of a slab in our DFT code, 2 runs (120 to 144 atoms): 134 to 280 s each on 16 vCPUs (Intel Xeon)."]}